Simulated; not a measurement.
{"material": "Pm-3m Cu₃Au(111) on R-3c CaCO₃(0001)", "family": "metals on semiconductors and insulators", "design": {"substrate": "CaCO3", "film": "Cu3Au", "fit": 1}, "method": "One abrupt interface between two stoichiometric slabs in vacuum, at 0 K, with the film strained to the substrate. Each crystal was relaxed beforehand in r²SCAN+rVV10 in VASP. The learned potential PET-MAD ranked its faces and endings, and with D3 chose the arrangement, and but for a ferromagnet set the film's thinning and inner displacements and each slab's far face, which DFT holds as they are. r²SCAN+rVV10 in our DFT code (PAW, 480 eV, dipole correction) relaxed up to 6 Å on each side of the interface, and the same atoms of each slab alone, for up to three pairs of endings. The values are those of the pair with the highest work of separation less what its two cuts cost in the potential. Band edges are those of the unstrained bulk crystals in HSE06, plus any spin–orbit shift from r²SCAN in VASP, lined up by the atoms' potentials in each slab's middle, and followed to the interface along any field there.", "check_against_measurements": {"summary": "The barriers were compared with published measurements on 249 pairs, whatever face was measured and with a pair's two barriers related by its measured gap, and were 0.45 eV off for electrons and 0.53 for holes (root mean square), with the largest misses on wide gaps. Their differences between two substrates under one metal beat predicting none, though for electrons only narrowly without the gaps of over 5 eV, but those between two metals on one substrate didn't: they were 0.44 eV off against 0.38, though 70% of those measured at 0.2 eV or more had the right sign. The works were compared with those of 62 pairs, mostly from liquid drops on ceramics or glass and then raised by 28% (the median by which the solid metals' calculated surface energies exceed their liquids' measured surface tensions), and were 0.76 J/m² too high on average, most of all on nitrides, SiC and diamond, and their differences were worse than predicting none (1.04 against 0.54 J/m²). The dipole is unchecked. Where two metals' barriers were calculated to differ by 0.65 eV or more, the measured difference was typically a third of that, so a ranking of metals is the calculation's, and may not hold in real contacts. The 25 electron barriers that were calculated at 0.6 eV or less, with 1.5 eV or more for holes, were 0.5 eV too low on average. About a fifth of the library was added after this comparison: most of its magnets, ordered alloys and semimetals, every crystal of over 24 atoms, and those with Pr, Nd or a noble gas. Eleven electron barriers with those metals, seven of them Cr's, were then 0.77 eV off, or 0.43 without Cr on BN, which was 2.2 eV too low. Three more were stopped unfinished.", "properties": {"electron barrier": {"bar": "missed, with an error in a change of substrate of 0.63 eV, against a bar of 0.40 and 1.31 for predicting no change", "least_change_taken_as_resolved": "0.65 eV"}, "hole barrier": {"bar": "missed, with an error in a change of substrate of 0.80 eV, against a bar of 0.40 and 1.71 for predicting no change", "least_change_taken_as_resolved": "0.8 eV"}}, "failed": {"a barrier's change between two metals on one substrate": "an error of 0.44 eV, against a bar of 0.40 and 0.38 for predicting no change", "work of separation": "an error in a change of 1.04 J/m², against a bar of 0.45 and 0.54 for predicting no change"}}, "known_limit": "Against measurements of liquid metals on crystals with a gap, this method's works of separation did worse than predicting no change. They are those of ideal, clean faces, and can be many times the measured ones, above all on diamond, SiC and nitrides. Where a line on other endings gives only their values, their warnings weren't printed. Such an ending may have a field, charge in its bands, next to no gap or rearranged atoms, as about half of those in a test of junctions did. Our DFT code often warns that a k-mesh, which is shifted off Γ, lacks the crystal's symmetry. For 107 bulk crystals with that warning, the HSE06 gaps were within 0.1 eV of VASP's. Its effect on the slabs is untested.", "warnings": ["CaCO₃'s bare levels, and so the dipole, are those of its partly filled plane, and may be far from a real surface's.", "Nothing tests whether the two crystals would react, or whether this interface could be grown. Other faces, endings or oxygen contents can give very different values."], "substrate": {"formula": "CaCO3", "space_group": "R-3c", "lattice_lengths_A": [5.006, 5.006, 16.782], "face": "(0001)", "cells_in_the_ending": 2, "outer_planes_before_relaxing": "CO₃, Ca₂ at 1.4 Å, C₂O₆ at 2.8 Å", "hse06_gap_eV": 7.13, "spin_orbit_coupling_included": false, "bare_ionisation_energy_eV": 7.47, "bare_electron_affinity_eV": 0.34}, "film": {"formula": "Cu3Au", "space_group": "Pm-3m", "lattice_lengths_A": [3.726, 3.726, 3.726], "face": "(111)", "cells_in_the_ending": 1, "outer_planes_before_relaxing": "Cu₃Au, Cu₃Au at 2.2 Å", "bare_work_function_eV": 5.17}, "fit": "2 cells of Cu₃Au(111) on 2 of CaCO₃(0001), with [10-1] along [11-20], in 43.4 Å² and 118 atoms; the film is strained by −5.0% and −5.0% in the plane and +3.7% along its normal", "values": {"electron_barrier_eV": 4.22, "hole_barrier_eV": 2.91, "work_of_separation_J_per_m2": 0.59, "shortest_distance_across_A": 2.22, "interface_dipole_eV": 0.62}, "standard_errors": {}, "definitions": {"electron_barrier_eV": "The substrate's conduction edge less the Fermi level.", "hole_barrier_eV": "The Fermi level less the substrate's valence edge.", "work_of_separation_J_per_m2": "The energy to part the interface into two relaxed slabs, with the film still strained.", "shortest_distance_across_A": "The shortest distance between an atom of the substrate and one of the film.", "interface_dipole_eV": "How far joining raises the film's levels against the substrate's, from where a common vacuum level puts them."}, "search": ["the learned potential PET-MAD, with D3's dispersion, relaxed 32 placings of 2 pairs of endings, and has a work of separation of 0.67 J/m² for this one", "CaCO₃(0001) is made neutral by a partly filled outer plane, and ends, before relaxing and in 2 cells of its face, in CO₃, Ca₂ at 1.4 Å, C₂O₆ at 2.8 Å", "Cu₃Au ends, before relaxing and in one cell of its face, in Cu₃Au, Cu₃Au at 2.2 Å"], "other_endings": ["in the same DFT with CaCO₃ ending in Ca, C₂O₆ at 1.4 Å, Ca₂ at 2.8 Å, which ranks 0.14 J/m² behind: electron barrier 3.26 eV, hole barrier 3.88 eV, dipole +2.24 eV and work of separation 0.55 J/m²"], "bonding": "shortest distance across 2.22 Å (Cu–O, the film's atom first); contacts within 1.17 times their covalent radii and 0.7 Å of both atoms' shortest: Cu–O 4.6 per nm² at 2.22–2.25 Å, Au–Ca 4.6 per nm² at 3.16–3.27 Å", "structure": {"cell_A": [[-2.503, 4.336, 0.0], [-7.51, -4.336, 0.0], [0.0, 0.0, 46.08]], "symbols": "C O O O Ca Ca C O O O C O O O Ca Ca C O O O C O O O Ca Ca C O O O C O O O Ca Ca C O O O C O O O Ca Ca C O O O C O O O Ca Ca C O O O C O O O Ca Ca O O C O Cu Cu Cu Au Cu Cu Cu Au Cu Cu Cu Au Cu Cu Cu Au Cu Cu Cu Au Cu Cu Cu Au Cu Cu Cu Au Cu Cu Cu Au Cu Cu Cu Au Cu Cu Cu Au Cu Cu Cu Au Cu Cu Cu Au", "substrate_atoms": 70, "positions_from_the_learned_potential_A": [[-7.49, 1.23, 6.88], [-6.3, 1.67, 6.79], [-7.72, -0.04, 6.9], [-5.99, -2.31, 7.07], [-5.35, -0.2, 7.84], [-7.19, -4.1, 8.1], [-7.57, -1.45, 9.57], [-1.8, -0.31, 9.05], [-8.85, -1.48, 9.37], [-4.45, 1.79, 9.22], [-2.51, -1.39, 9.21], [-6.94, -0.34, 9.58], [-3.78, -1.27, 9.39], [-6.94, -2.56, 9.73], [-2.57, 1.36, 10.7], [-4.93, -2.81, 10.85], [-5.01, -0.0, 12.21], [-3.15, 3.22, 12.21], [-3.72, -0.0, 12.21], [-8.16, -3.22, 12.21], [-10.01, -0.0, 12.21], [-5.65, -1.12, 12.21], [-8.72, -0.0, 12.21], [-5.65, 1.12, 12.21], [-5.01, 2.89, 13.61], [-7.51, -1.45, 13.61], [-7.51, 1.45, 15.01], [-1.86, 2.56, 15.01], [-6.3, -2.89, 15.01], [-1.86, 0.33, 15.01], [-2.5, 1.45, 15.01], [-4.36, -1.77, 15.01], [-3.79, 1.45, 15.01], [-6.86, 0.33, 15.01], [-10.01, -0.0, 16.4], [-5.01, -0.0, 16.4], [-5.01, 2.89, 17.8], [-8.16, -2.56, 17.8], [-3.72, 2.89, 17.8], [-8.16, -0.33, 17.8], [-7.51, -1.45, 17.8], [-5.65, 1.77, 17.8], [-6.22, -1.45, 17.8], [-3.15, -0.33, 17.8], [-2.5, 1.45, 19.2], [-7.51, 1.45, 19.2], [-4.96, 0.01, 20.66], [-6.92, -3.22, 20.51], [-6.24, 0.0, 20.61], [-1.87, 3.23, 20.58], [-0.03, -0.0, 20.56], [-4.32, 1.13, 20.77], [-1.31, -0.03, 20.59], [-4.29, -1.09, 20.59], [-7.54, -1.48, 21.92], [-2.47, -1.37, 22.12], [-2.49, 1.39, 23.55], [-8.19, 0.42, 23.19], [-1.24, 1.29, 23.29], [-5.53, -1.69, 23.13], [-4.98, -2.84, 23.28], [-3.17, 0.31, 23.77], [-6.22, 1.44, 23.52], [-3.08, 2.54, 23.56], [-9.85, 0.07, 24.84], [-5.2, -0.16, 24.83], [-7.49, -0.16, 25.79], [-6.49, -2.13, 25.65], [-7.56, -1.44, 25.76], [-8.71, -2.01, 25.83], [-5.0, 1.51, 39.07], [-1.23, -0.63, 39.07], [-3.77, -0.63, 39.07], [-2.5, 1.53, 39.29], [-2.51, 2.97, 36.92], [-3.75, 0.82, 36.92], [-1.26, 0.82, 36.92], [-2.51, -1.36, 36.87], [-2.51, 0.1, 34.68], [-3.76, -2.08, 34.68], [-3.76, 2.26, 34.68], [-5.01, 0.09, 34.69], [-5.01, 1.52, 32.48], [-1.25, -0.63, 32.49], [-3.77, -0.63, 32.49], [-2.51, 1.53, 32.49], [-2.51, 2.96, 30.28], [-3.77, 0.8, 30.27], [-1.27, 0.81, 30.28], [-2.51, -1.36, 30.31], [-2.5, 0.06, 28.07], [-3.73, -2.09, 28.07], [-3.76, 2.23, 28.09], [-7.52, -4.27, 28.07], [-7.51, -2.83, 39.07], [-6.24, -0.63, 39.07], [-8.77, -0.63, 39.07], [-5.0, -2.81, 39.29], [-5.01, -1.37, 36.92], [-6.25, -3.52, 36.92], [-6.27, 0.82, 36.92], [-7.51, -1.36, 36.87], [-7.51, 0.1, 34.68], [-8.77, -2.08, 34.68], [-6.26, -2.08, 34.68], [-7.51, -4.25, 34.69], [-7.51, -2.8, 32.45], [-6.27, -0.64, 32.44], [-8.76, -0.64, 32.46], [-5.01, -2.8, 32.47], [-5.02, -1.35, 30.23], [-6.25, -3.52, 30.25], [-6.27, 0.8, 30.21], [-7.52, -1.36, 30.21], [-7.48, 0.11, 28.0], [-1.32, 2.2, 28.02], [-6.19, -2.12, 28.06], [-4.96, 0.08, 27.91]], "relaxed_positions_A": [[-7.49, 1.23, 6.88], [-6.3, 1.67, 6.79], [-7.72, -0.04, 6.9], [-5.99, -2.31, 7.07], [-5.35, -0.2, 7.84], [-7.19, -4.1, 8.1], [-7.57, -1.45, 9.57], [-1.8, -0.31, 9.05], [-8.85, -1.48, 9.37], [-4.45, 1.79, 9.22], [-2.51, -1.39, 9.21], [-6.94, -0.34, 9.58], [-3.78, -1.27, 9.39], [-6.94, -2.56, 9.73], [-2.57, 1.36, 10.7], [-4.93, -2.81, 10.85], [-5.01, 0.0, 12.21], [-3.15, 3.22, 12.21], [-3.72, 0.0, 12.21], [-8.16, -3.22, 12.21], [-10.01, 0.0, 12.21], [-5.65, -1.12, 12.21], [-8.72, 0.0, 12.21], [-5.65, 1.12, 12.21], [-5.01, 2.89, 13.61], [-7.51, -1.45, 13.61], [-7.51, 1.45, 15.01], [-1.86, 2.56, 15.01], [-6.3, -2.89, 15.01], [-1.86, 0.33, 15.01], [-2.5, 1.45, 15.01], [-4.36, -1.77, 15.01], [-3.79, 1.45, 15.01], [-6.86, 0.33, 15.01], [-10.01, 0.0, 16.4], [-5.01, 0.0, 16.4], [-5.01, 2.89, 17.8], [-8.16, -2.56, 17.8], [-3.72, 2.89, 17.8], [-8.16, -0.33, 17.8], [-7.51, -1.45, 17.8], [-5.65, 1.77, 17.8], [-6.22, -1.45, 17.8], [-3.15, -0.33, 17.8], [-2.5, 1.45, 19.2], [-7.51, 1.45, 19.2], [-4.95, 0.01, 20.64], [-6.93, -3.21, 20.47], [-6.24, 0.0, 20.6], [-1.85, 3.24, 20.54], [-0.03, -0.0, 20.53], [-4.32, 1.13, 20.76], [-1.31, -0.05, 20.56], [-4.29, -1.08, 20.56], [-7.54, -1.49, 21.9], [-2.48, -1.37, 22.11], [-2.5, 1.39, 23.5], [-8.2, 0.43, 23.14], [-1.24, 1.28, 23.25], [-5.52, -1.69, 23.07], [-4.98, -2.85, 23.23], [-3.18, 0.32, 23.73], [-6.22, 1.42, 23.48], [-3.07, 2.54, 23.51], [-9.84, 0.07, 24.82], [-5.22, -0.18, 24.8], [-7.5, -0.16, 25.75], [-6.5, -2.14, 25.56], [-7.58, -1.45, 25.7], [-8.73, -2.03, 25.8], [-4.94, 1.55, 39.13], [-1.17, -0.59, 39.13], [-3.7, -0.59, 39.13], [-2.44, 1.57, 39.35], [-2.44, 3.01, 36.97], [-3.68, 0.85, 36.97], [-1.2, 0.85, 36.97], [-2.44, -1.32, 36.93], [-2.44, 0.13, 34.74], [-3.7, -2.04, 34.74], [-3.69, 2.29, 34.74], [-4.95, 0.13, 34.74], [-4.95, 1.56, 32.53], [-1.18, -0.59, 32.5], [-3.7, -0.6, 32.53], [-2.44, 1.57, 32.52], [-2.53, 2.96, 30.28], [-3.78, 0.8, 30.31], [-1.29, 0.81, 30.28], [-2.52, -1.37, 30.33], [-2.54, 0.05, 28.07], [-3.76, -2.1, 28.07], [-3.79, 2.22, 28.09], [-7.55, -4.28, 28.08], [-7.44, -2.79, 39.13], [-6.17, -0.59, 39.13], [-8.71, -0.59, 39.13], [-4.94, -2.77, 39.35], [-4.94, -1.33, 36.97], [-6.19, -3.48, 36.97], [-6.2, 0.85, 36.97], [-7.45, -1.32, 36.93], [-7.45, 0.13, 34.74], [-8.7, -2.04, 34.74], [-6.2, -2.04, 34.74], [-7.45, -4.21, 34.74], [-7.45, -2.76, 32.48], [-6.2, -0.6, 32.45], [-8.7, -0.6, 32.49], [-4.95, -2.77, 32.5], [-5.03, -1.36, 30.25], [-6.27, -3.52, 30.28], [-6.28, 0.81, 30.22], [-7.54, -1.36, 30.21], [-7.52, 0.1, 27.98], [-1.35, 2.19, 28.01], [-6.22, -2.13, 28.08], [-5.0, 0.07, 27.94]], "largest_force_eV_per_A": 0.03}, "run_times": ["structure search with the learned potential PET-MAD and D3 (118 atoms): 465 s on 16 vCPUs (AMD EPYC).", "r²SCAN+rVV10 potentials and edges of a bulk crystal in our DFT code (10 atoms): 12 s on 16 vCPUs (Intel Xeon).", "HSE06 band edges of a bulk crystal in our DFT code (10 atoms): 6 s on 16 vCPUs (AMD EPYC).", "r²SCAN+rVV10 relaxation of a slab in our DFT code, 5 runs (48 to 118 atoms): 37 to 1,251 s each on 16 vCPUs (AMD EPYC, Intel Xeon).", "r²SCAN+rVV10 single point of a slab in our DFT code, 5 runs (48 to 118 atoms): 39 to 417 s each on 16 vCPUs (AMD EPYC, Intel Xeon)."]}